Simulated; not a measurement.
{"series": "Paramagnetic pairs with O on a site of C in 4H-SiC, at the charge +1", "what_changes": "its partner (a small v is a vacancy)", "about": "These values are gathered from the members' own records, and the series may have further members that aren't given here. A pair of members is compared in the methods that have both. The methods disagree on it if two put it in opposite orders, each by more than any stated margin, and it's otherwise too close to tell if one is within that margin. Signs are counted likewise. A percentage is null where the mean size is within the margin. Agreement between methods doesn't show that they're right.", "quantities": [{"quantity": "the principal hyperfine coupling of ¹³C, for the shell and along the axis where it's largest in HSE06, in MHz", "methods_and_checks": ["These are calculated by DFT in VASP, in HSE06, a dielectric-dependent PBE0, r²SCAN and PBEsol, all at HSE06's static structure, with no spin–orbit coupling. Even in the hybrids, a small isotropic part can be off by tens of per cent or more for that reason, as each record's tests on radicals show. Each cell has one k-point. For the same spin density a coupling goes as 1/S. Against measured couplings, HSE06's median error in size was 7% for nuclei other than transition-metal guests' own, which passed our check, and 39% for those, which missed it: d³ and d⁵ ions were too small, and the d⁷ and d⁸ ions of Co, Ni and Cu too large."], "members": [{"member": "C_Si, S = 1/2", "note": "on the hexagonal site of C and the quasi-cubic site of Si", "HSE06": 230.0, "DD-PBE0": 209.0, "r²SCAN": 291.0, "PBEsol": 161.0}, {"member": "Ge_Si, S = 1/2", "note": "on the hexagonal site of C and the quasi-cubic site of Si. In PBEsol this coupling differs between the one k-point and a mesh by 10% of the larger.", "HSE06": 22.4, "DD-PBE0": 20.8, "r²SCAN": 27.9, "PBEsol": 16.8}, {"member": "Mg_Si, S = 1/2", "note": "on the hexagonal site of C and the quasi-cubic site of Si", "HSE06": 140.0, "DD-PBE0": 122.0, "r²SCAN": 155.0, "PBEsol": 84.2}, {"member": "O_C, S = 1/2", "note": "on the hexagonal site of C and the hexagonal site of C; never the lowest charge", "HSE06": 47.2, "DD-PBE0": 44.6, "r²SCAN": 52.9, "PBEsol": 38.1}, {"member": "O_i, S = 1/2", "note": "on the hexagonal site of C; never the lowest charge", "HSE06": 46.4, "DD-PBE0": 43.9, "r²SCAN": 52.1, "PBEsol": 37.5}, {"member": "S_C, S = 1/2", "note": "on the hexagonal site of C and the hexagonal site of C; its one k-point may be rough; its spin is spread widely. In PBEsol this coupling differs between the one k-point and a mesh by 35% of the larger.", "HSE06": 37.2, "DD-PBE0": 36.7, "r²SCAN": 36.4, "PBEsol": 35.3}, {"member": "Si_C, S = 1/2", "note": "on the hexagonal site of C and the quasi-cubic site of C; never the lowest charge", "HSE06": 18.9, "DD-PBE0": 19.1, "r²SCAN": 20.0, "PBEsol": 19.4}, {"member": "Ti_Si, S = 1/2", "note": "on the hexagonal site of C and the quasi-cubic site of Si; the PAW file's error in its metal's a is large", "HSE06": -18.2, "DD-PBE0": -17.4, "r²SCAN": -16.0, "PBEsol": -15.1}, {"member": "v_C, S = 1/2", "note": "on the hexagonal site of C and the quasi-cubic site of C", "HSE06": 45.3, "DD-PBE0": 44.0, "r²SCAN": 49.5, "PBEsol": 41.2}, {"member": "v_Si, S = 3/2", "note": "on the hexagonal site of C and the quasi-cubic site of Si; another state is lower", "HSE06": 76.6, "DD-PBE0": 73.4, "r²SCAN": 94.5, "PBEsol": 64.7}], "agreement": {"margin": 1.0, "all methods": {"on_each_member's_sign": {"agree": 10, "disagree": 0}, "on_each_pair's_order": {"agree": 41, "disagree": 3, "too_close_to_tell": 1}}, "DD-PBE0 against HSE06": {"on_each_member's_sign": {"agree": 10, "disagree": 0}, "on_each_pair's_order": {"agree": 42, "disagree": 0, "too_close_to_tell": 3}, "mean_difference": -4.97, "mean_absolute_difference_as_percent_of_the_mean_size": 7.6, "mean_absolute_difference_in_changes_between_members_as_percent_of_their_mean_size": 10.1}, "r²SCAN against HSE06": {"on_each_member's_sign": {"agree": 10, "disagree": 0}, "on_each_pair's_order": {"agree": 44, "disagree": 0, "too_close_to_tell": 1}, "mean_difference": 11.8, "mean_absolute_difference_as_percent_of_the_mean_size": 17.5, "mean_absolute_difference_in_changes_between_members_as_percent_of_their_mean_size": 21.9}, "PBEsol against HSE06": {"on_each_member's_sign": {"agree": 10, "disagree": 0}, "on_each_pair's_order": {"agree": 41, "disagree": 3, "too_close_to_tell": 1}, "mean_difference": -16.3, "mean_absolute_difference_as_percent_of_the_mean_size": 24.9, "mean_absolute_difference_in_changes_between_members_as_percent_of_their_mean_size": 32.8}}}, {"quantity": "the principal hyperfine coupling of ²⁹Si, for the shell and along the axis where it's largest in HSE06, in MHz", "methods_and_checks": ["These are calculated by DFT in VASP, in HSE06, a dielectric-dependent PBE0, r²SCAN and PBEsol, all at HSE06's static structure, with no spin–orbit coupling. Even in the hybrids, a small isotropic part can be off by tens of per cent or more for that reason, as each record's tests on radicals show. Each cell has one k-point. For the same spin density a coupling goes as 1/S. Against measured couplings, HSE06's median error in size was 7% for nuclei other than transition-metal guests' own, which passed our check, and 39% for those, which missed it: d³ and d⁵ ions were too small, and the d⁷ and d⁸ ions of Co, Ni and Cu too large."], "members": [{"member": "C_Si, S = 1/2", "note": "on the hexagonal site of C and the quasi-cubic site of Si", "HSE06": -80.4, "DD-PBE0": -78.9, "r²SCAN": -84.3, "PBEsol": -74.2}, {"member": "Ge_Si, S = 1/2", "note": "on the hexagonal site of C and the quasi-cubic site of Si. In PBEsol this coupling differs between the one k-point and a mesh by 18% of the larger.", "HSE06": -37.2, "DD-PBE0": -37.0, "r²SCAN": -38.5, "PBEsol": -36.4}, {"member": "Mg_Si, S = 1/2", "note": "on the hexagonal site of C and the quasi-cubic site of Si", "HSE06": 30.5, "DD-PBE0": 26.0, "r²SCAN": 26.8, "PBEsol": 16.1}, {"member": "O_C, S = 1/2", "note": "on the hexagonal site of C and the hexagonal site of C; never the lowest charge", "HSE06": -436.0, "DD-PBE0": -406.0, "r²SCAN": -471.0, "PBEsol": -338.0}, {"member": "O_i, S = 1/2", "note": "on the hexagonal site of C; never the lowest charge", "HSE06": -594.0, "DD-PBE0": -558.0, "r²SCAN": -646.0, "PBEsol": -474.0}, {"member": "S_C, S = 1/2", "note": "on the hexagonal site of C and the hexagonal site of C; its one k-point may be rough; its spin is spread widely. In PBEsol this coupling differs between the one k-point and a mesh by 59% of the larger.", "HSE06": -56.8, "DD-PBE0": -57.0, "r²SCAN": -56.5, "PBEsol": -55.2}, {"member": "Si_C, S = 1/2", "note": "on the hexagonal site of C and the quasi-cubic site of C; never the lowest charge", "HSE06": -519.0, "DD-PBE0": -485.0, "r²SCAN": -575.0, "PBEsol": -407.0}, {"member": "Ti_Si, S = 1/2", "note": "on the hexagonal site of C and the quasi-cubic site of Si; the PAW file's error in its metal's a is large", "HSE06": -43.8, "DD-PBE0": -46.8, "r²SCAN": -50.3, "PBEsol": -48.8}, {"member": "v_C, S = 1/2", "note": "on the hexagonal site of C and the quasi-cubic site of C", "HSE06": -281.0, "DD-PBE0": -268.0, "r²SCAN": -294.0, "PBEsol": -246.0}, {"member": "v_Si, S = 3/2", "note": "on the hexagonal site of C and the quasi-cubic site of Si; another state is lower", "HSE06": 11.7, "DD-PBE0": 10.7, "r²SCAN": 11.7, "PBEsol": 8.8}], "agreement": {"margin": 1.0, "all methods": {"on_each_member's_sign": {"agree": 10, "disagree": 0}, "on_each_pair's_order": {"agree": 45, "disagree": 0}}, "DD-PBE0 against HSE06": {"on_each_member's_sign": {"agree": 10, "disagree": 0}, "on_each_pair's_order": {"agree": 45, "disagree": 0}, "mean_difference": 10.6, "mean_absolute_difference_as_percent_of_the_mean_size": 5.9, "mean_absolute_difference_in_changes_between_members_as_percent_of_their_mean_size": 6.8}, "r²SCAN against HSE06": {"on_each_member's_sign": {"agree": 10, "disagree": 0}, "on_each_pair's_order": {"agree": 45, "disagree": 0}, "mean_difference": -17.1, "mean_absolute_difference_as_percent_of_the_mean_size": 8.2, "mean_absolute_difference_in_changes_between_members_as_percent_of_their_mean_size": 8.9}, "PBEsol against HSE06": {"on_each_member's_sign": {"agree": 10, "disagree": 0}, "on_each_pair's_order": {"agree": 45, "disagree": 0}, "mean_difference": 35.1, "mean_absolute_difference_as_percent_of_the_mean_size": 18.9, "mean_absolute_difference_in_changes_between_members_as_percent_of_their_mean_size": 21.9}}}]}